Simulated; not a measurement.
{"material": "C2/c MgGeO₃(110) on R-3m RbLaSe₂(0001)", "family": "junctions of semiconductors and insulators", "design": {"substrate": "RbLaSe2", "film": "MgGeO3", "fit": 1}, "method": "One abrupt interface between two stoichiometric slabs in vacuum, at 0 K, with the film strained to the substrate. Indices are on the axes of each space group's standard setting. Each crystal was relaxed beforehand in r²SCAN+rVV10 in VASP. The learned potential PET-MAD ranked its faces and endings, and with D3 chose the arrangement, and but for magnetic metals and some other magnets set the film's thinning and inner displacements and each slab's far face, which DFT holds as they are. r²SCAN+rVV10 in our DFT code (PAW, 480 eV, dipole correction) relaxed up to 6 Å on each side of the interface, and the same atoms of each slab alone, for up to three pairs of endings. The values are those of the pair with the highest work of separation less the cost of its two cuts, which is the potential's less what the bare slabs gain in DFT. Band edges are those of the unstrained bulk crystals in HSE06, plus any spin–orbit shift from r²SCAN in VASP, lined up by the atoms' potentials in each slab's middle, and followed to the interface along any field there.", "check_against_measurements": {"summary": "The valence offsets were compared with published measurements on 103 pairs, whatever face was measured, and the conduction offsets on 40, many of them derived from measured gaps. They were 0.91 and 0.93 eV off (root mean square). Half of the valence offsets were within 0.38 eV, but 19 missed by over 1 eV, and the worst by 3.9 eV. Sorted afterwards, those with a face that is said to be made neutral by a partly filled plane, or with a warning of a field, did no better than predicting no change, and those with a gap of over 6 eV were about 1.2 eV off. The work and the dipole are unchecked. About a fifth of the library was added after this comparison: most of its magnets, ordered alloys and semimetals, every crystal of over 24 atoms, and those with Pr, Nd or a noble gas.", "properties": {"valence offset": {"bar": "missed, with a mean error in a change of 0.92 eV, against a bar of 0.35 and 1.76 for predicting no change", "least_change_taken_as_resolved": "0.95 eV"}, "conduction offset": {"bar": "missed, with a mean error in a change of 0.70 eV, against a bar of 0.35 and 1.42 for predicting no change", "least_change_taken_as_resolved": "0.95 eV"}}}, "known_limit": "Our DFT code often warns that a k-mesh, which is shifted off Γ, lacks the crystal's symmetry. For 107 bulk crystals with that warning, the HSE06 gaps were within 0.1 eV of VASP's. Its effect on the slabs is untested.", "warnings": ["Nothing tests how far the two crystals would react in time, or whether this interface could be grown. Other faces, endings or oxygen contents can give very different values."], "caution": "Some of these results are doubtful; see the notes after them.", "substrate": {"formula": "RbLaSe2", "space_group": "R-3m", "lattice_lengths_A": [4.443, 4.443, 23.658], "face": "(0001)", "cells_in_the_ending": 2, "outer_planes_before_relaxing": "Rb, Se₂ at 2.3 Å", "on_the_relaxed_bare_face": "each element's outermost atom lies at a depth of 0.0 Å for Rb, 1.9 Å for Se and 3.6 Å for La", "hse06_gap_eV": 2.87, "r2scan_rvv10_gap_without_spin_orbit_coupling_eV": 2.58, "spin_orbit_coupling_included": true, "bare_ionisation_energy_eV": 2.53, "bare_electron_affinity_eV": -0.34}, "film": {"formula": "MgGeO3", "space_group": "C2/c", "lattice_lengths_A": [9.559, 8.865, 5.145], "face": "(110)", "cells_in_the_ending": 1, "outer_planes_before_relaxing": "O, MgO at 0.6 Å, GeO at 1.2 Å, MgO at 1.6 Å", "on_the_relaxed_bare_face": "each element's outermost atom lies at a depth of 0.0 Å for O, 0.7 Å for Mg and 1.0 Å for Ge", "note": "The lattice lengths are the unstrained crystal's, and the bare levels the strained film's.", "hse06_gap_eV": 4.59, "r2scan_rvv10_gap_without_spin_orbit_coupling_eV": 3.4, "spin_orbit_coupling_included": true, "bare_ionisation_energy_eV": 8.23, "bare_electron_affinity_eV": 3.65}, "fit": "3 cells of MgGeO₃(110) on 6 of RbLaSe₂(0001), with [1-1-2] along [1-210], in 102.6 Å² and 252 atoms; the film is strained by +3.9% and −1.0% in the plane and −0.7% along its normal", "values": {"valence_offset_eV": -4.18, "conduction_offset_eV": -2.47, "work_of_separation_J_per_m2": 0.32, "shortest_distance_across_A": 2.8, "interface_dipole_eV": 1.52, "alignment": "staggered (type II), with the lower conduction edge in MgGeO₃ and the higher valence edge in RbLaSe₂"}, "standard_errors": {"valence_offset_eV": 0.2, "conduction_offset_eV": 0.2, "interface_dipole_eV": 0.2}, "definitions": {"valence_offset_eV": "The film's valence edge less the substrate's.", "conduction_offset_eV": "The film's conduction edge less the substrate's.", "work_of_separation_J_per_m2": "The energy to part the interface into two relaxed slabs, with the film still strained.", "shortest_distance_across_A": "The shortest distance between an atom of the substrate and one of the film.", "interface_dipole_eV": "How far joining raises the film's levels against the substrate's, from where a common vacuum level puts them.", "standard_errors": "Rough allowances for tied endings, a field in a slab, charge in r²SCAN's bands or a semimetal's gap on the k-mesh. They aren't statistical, and leave out the method's own error."}, "search": ["the learned potential PET-MAD, with D3's dispersion, relaxed 32 placings, and has a work of separation of 0.55 J/m² for this one", "RbLaSe₂(0001) is made neutral by a partly filled outer plane, and ends, before relaxing and in 2 cells of its face, in Rb, Se₂ at 2.3 Å", "MgGeO₃ ends, before relaxing and in one cell of its face, in O, MgO at 0.6 Å, GeO at 1.2 Å, MgO at 1.6 Å"], "other_endings": [], "bonding": "shortest distance across 2.80 Å (O–Rb, the film's atom first); contacts within 1.17 times their covalent radii and 0.7 Å of both atoms' shortest: O–Rb 6.8 per nm² at 2.80–3.31 Å, Ge–Rb 1.9 per nm² at 3.49–3.74 Å, Mg–Rb 1.0 per nm² at 3.71 Å", "structure": {"cell_A": [[-8.886, 0.0, 0.0], [-2.221, -11.543, 0.0], [0.0, 0.0, 57.6]], "symbols": "Rb Se Se La La Se Se Rb Rb Se Se La La Se Se Rb Rb Se Se La La Se Se Rb Rb Se Se La La Se Se Rb Rb Se Se La La Se Se Rb Rb Se Se La La Se Se Rb Rb Se Se La La Se Se Rb Rb Se Se La La Se Se Rb Rb Se Se La La Se Se Rb O Mg O Ge O Mg O O Ge O O Ge O O Mg O Ge O Mg O O Mg O Ge O Mg O O Ge O O Ge O O Mg O Ge O Mg O O Mg O Ge O Mg O O Ge O O Ge O O Mg O Ge O Mg O O Mg O Ge O Mg O O Ge O O Ge O O Mg O Ge O Mg O O Mg O Ge O Mg O O Ge O O Ge O O Mg O Ge O Mg O O Mg O Ge O Mg O O Ge O O Ge O O Mg O Ge O Mg O O Mg O Ge O Mg O O Ge O O Ge O O Mg O Ge O Mg O O Mg O Ge O Mg O O Ge O O Ge O O Mg O Ge O Mg O O Mg O Ge O Mg O O Ge O O Ge O O Mg O Ge O Mg O", "substrate_atoms": 72, "positions_from_the_learned_potential_A": [[-8.92, -7.72, 6.94], [-2.22, -8.98, 8.98], [-8.9, -5.13, 8.94], [-6.65, -6.4, 10.54], [-2.25, -6.43, 10.58], [-8.89, -7.7, 12.17], [-6.66, -3.85, 12.17], [-8.89, -5.13, 14.5], [-2.22, -8.98, 14.5], [-2.22, -6.41, 16.83], [-6.66, -6.41, 16.83], [-6.66, -3.85, 18.45], [-8.89, -7.7, 18.45], [-8.89, -5.13, 20.06], [-2.22, -8.98, 20.06], [-6.66, -6.41, 22.39], [-2.22, -6.41, 22.39], [-8.91, -7.69, 24.61], [-6.65, -3.86, 24.59], [-2.25, -8.99, 26.29], [-8.87, -5.14, 26.24], [-6.68, -6.39, 27.79], [-2.22, -6.42, 27.82], [-4.55, -7.7, 30.04], [-4.48, -0.02, 6.94], [-6.66, -1.28, 8.98], [-6.67, -8.98, 8.94], [-4.42, -10.25, 10.54], [-8.91, -10.27, 10.58], [-4.44, -0.0, 12.17], [-4.44, -7.7, 12.17], [-6.66, -8.98, 14.5], [-6.66, -1.28, 14.5], [-8.89, -10.26, 16.83], [-4.44, -10.26, 16.83], [-4.44, -7.7, 18.45], [-4.44, -0.0, 18.45], [-6.66, -8.98, 20.06], [-6.66, -1.28, 20.06], [-4.44, -10.26, 22.39], [-8.89, -10.26, 22.39], [-6.64, -11.54, 24.6], [-4.45, -7.69, 24.62], [-6.65, -1.29, 26.21], [-6.68, -8.96, 26.26], [-4.5, -10.27, 27.87], [-8.92, -10.25, 27.69], [-5.34, -0.29, 30.09], [-2.25, -3.87, 6.94], [-4.44, -5.13, 8.98], [-2.23, -1.29, 8.94], [-8.87, -2.55, 10.54], [-4.47, -2.58, 10.58], [-2.22, -3.85, 12.17], [-0.0, -0.0, 12.17], [-2.22, -1.28, 14.5], [-4.44, -5.13, 14.5], [-4.44, -2.57, 16.83], [-8.89, -2.57, 16.83], [-0.0, -0.0, 18.45], [-2.22, -3.85, 18.45], [-2.22, -1.28, 20.06], [-4.44, -5.13, 20.06], [-8.89, -2.57, 22.39], [-4.44, -2.57, 22.39], [-2.23, -3.84, 24.62], [-2.23, -11.53, 24.6], [-4.45, -5.12, 26.27], [-2.2, -1.26, 26.28], [-8.82, -2.54, 27.7], [-4.39, -2.58, 27.86], [-1.8, -3.89, 29.95], [-9.38, -6.28, 50.66], [-5.9, -9.54, 49.99], [-7.77, -8.76, 50.02], [-8.38, -7.17, 49.63], [-6.75, -11.16, 49.34], [-8.53, -10.4, 48.91], [-10.65, -9.95, 49.07], [-5.45, -8.45, 48.4], [-2.13, -8.34, 48.31], [-9.39, -7.52, 48.1], [-7.8, -9.68, 47.11], [-6.21, -8.82, 46.91], [-4.34, -0.97, 46.79], [-10.25, -11.02, 46.24], [-8.67, -6.64, 46.15], [-5.4, -9.79, 45.71], [-8.88, -9.96, 45.69], [-9.35, -8.38, 45.28], [-3.87, -0.11, 44.97], [-8.05, -10.96, 44.54], [-3.09, -9.64, 44.23], [-5.05, -8.95, 43.8], [-6.98, -8.38, 43.49], [-2.27, -10.64, 43.05], [-5.72, -10.81, 43.08], [-7.66, -10.14, 42.67], [-9.77, -9.58, 42.51], [-6.01, -0.46, 42.01], [-10.11, -7.92, 41.85], [-8.52, -7.05, 41.6], [-6.91, -9.32, 40.76], [-5.32, -8.46, 40.52], [-2.02, -8.22, 40.36], [-9.37, -10.64, 39.85], [-2.59, -10.09, 39.7], [-4.53, -9.41, 39.29], [-7.98, -9.58, 39.31], [-8.45, -8.0, 38.87], [-1.5, -7.42, 38.57], [-7.16, -10.58, 38.14], [-2.2, -9.26, 37.82], [-5.64, -0.87, 37.39], [-6.06, -8.01, 37.08], [-10.26, -10.27, 36.69], [-4.84, -10.44, 36.63], [-6.77, -9.75, 36.27], [-8.88, -9.23, 36.08], [-5.12, -0.03, 35.56], [-9.21, -7.57, 35.46], [-2.44, -10.55, 35.24], [-6.02, -8.86, 34.26], [-5.87, -0.36, 34.05], [-9.94, -7.93, 33.93], [-8.44, -10.29, 33.23], [-10.58, -9.82, 33.47], [-4.96, -1.35, 32.96], [-7.03, -9.18, 32.76], [-7.61, -7.6, 32.33], [-9.51, -6.85, 32.34], [-6.0, -10.02, 31.67], [-5.68, -2.43, 50.66], [-2.2, -5.69, 49.99], [-4.07, -4.91, 50.02], [-4.68, -3.32, 49.63], [-3.05, -7.31, 49.34], [-4.83, -6.55, 48.91], [-6.95, -6.1, 49.07], [-1.75, -4.6, 48.4], [-7.32, -4.49, 48.31], [-5.68, -3.67, 48.1], [-4.09, -5.84, 47.11], [-2.51, -4.97, 46.91], [-2.86, -8.67, 46.79], [-6.55, -7.17, 46.24], [-4.97, -2.79, 46.15], [-1.7, -5.94, 45.71], [-5.18, -6.12, 45.69], [-5.64, -4.53, 45.28], [-2.39, -7.81, 44.97], [-4.35, -7.12, 44.54], [-8.28, -5.8, 44.23], [-1.35, -5.11, 43.8], [-3.28, -4.53, 43.49], [-7.46, -6.79, 43.05], [-2.01, -6.96, 43.08], [-3.96, -6.29, 42.67], [-6.07, -5.74, 42.51], [-4.53, -8.15, 42.01], [-6.41, -4.07, 41.85], [-4.82, -3.21, 41.6], [-3.21, -5.48, 40.76], [-1.62, -4.61, 40.52], [-7.2, -4.38, 40.36], [-5.66, -6.79, 39.85], [-7.78, -6.24, 39.7], [-9.72, -5.56, 39.29], [-4.27, -5.74, 39.31], [-4.75, -4.15, 38.87], [-6.68, -3.58, 38.57], [-3.45, -6.73, 38.14], [-7.38, -5.41, 37.82], [-4.16, -8.57, 37.39], [-2.36, -4.16, 37.09], [-6.55, -6.43, 36.7], [-10.03, -6.59, 36.63], [-3.07, -5.9, 36.28], [-5.18, -5.39, 36.09], [-3.64, -7.72, 35.56], [-5.51, -3.73, 35.47], [-7.62, -6.71, 35.25], [-2.32, -5.0, 34.28], [-4.39, -8.06, 34.07], [-6.24, -4.09, 33.95], [-4.76, -6.45, 33.26], [-6.9, -5.97, 33.48], [-3.48, -9.04, 32.96], [-3.34, -5.36, 32.8], [-3.9, -3.76, 32.33], [-5.8, -3.02, 32.38], [-2.35, -6.21, 31.69], [-4.2, -10.13, 50.66], [-7.39, -1.84, 49.99], [-0.37, -1.06, 50.02], [-3.19, -11.02, 49.63], [-8.23, -3.46, 49.34], [-1.13, -2.7, 48.91], [-3.25, -2.26, 49.07], [-6.93, -0.75, 48.4], [-3.61, -0.64, 48.31], [-4.2, -11.37, 48.1], [-0.39, -1.99, 47.11], [-7.69, -1.12, 46.91], [-8.04, -4.82, 46.79], [-2.85, -3.33, 46.24], [-3.49, -10.49, 46.15], [-6.89, -2.09, 45.71], [-1.48, -2.27, 45.69], [-1.94, -0.69, 45.28], [-7.57, -3.96, 44.97], [-0.64, -3.27, 44.54], [-4.57, -1.95, 44.23], [-6.53, -1.26, 43.8], [-8.46, -0.68, 43.49], [-3.75, -2.94, 43.05], [-7.2, -3.12, 43.08], [-9.14, -2.44, 42.67], [-2.36, -1.89, 42.51], [-9.71, -4.31, 42.01], [-2.71, -0.23, 41.85], [-3.34, -10.9, 41.6], [-8.39, -1.63, 40.76], [-6.8, -0.76, 40.52], [-3.5, -0.53, 40.36], [-1.96, -2.95, 39.85], [-4.07, -2.39, 39.7], [-6.01, -1.72, 39.29], [-0.57, -1.89, 39.31], [-1.05, -0.3, 38.87], [-5.2, -11.27, 38.57], [-8.64, -2.88, 38.14], [-3.68, -1.56, 37.82], [-9.34, -4.72, 37.39], [-7.54, -0.31, 37.08], [-2.85, -2.58, 36.7], [-6.33, -2.74, 36.63], [-8.25, -2.05, 36.27], [-1.48, -1.53, 36.07], [-8.83, -3.87, 35.56], [-4.03, -11.41, 35.46], [-3.92, -2.86, 35.25], [-7.5, -1.16, 34.25], [-9.57, -4.19, 34.06], [-2.54, -0.22, 33.93], [-1.04, -2.59, 33.23], [-3.17, -2.12, 33.51], [-8.68, -5.2, 32.97], [-8.5, -1.5, 32.73], [-2.43, -11.45, 32.34], [-4.3, -10.7, 32.35], [-7.47, -2.34, 31.67]], "relaxed_positions_A": [[-8.92, -7.72, 6.94], [-2.22, -8.98, 8.98], [-8.9, -5.13, 8.94], [-6.65, -6.4, 10.54], [-2.25, -6.43, 10.58], [-8.89, -7.7, 12.17], [-6.66, -3.85, 12.17], [-8.89, -5.13, 14.5], [-2.22, -8.98, 14.5], [-2.22, -6.41, 16.83], [-6.66, -6.41, 16.83], [-6.66, -3.85, 18.45], [-8.89, -7.7, 18.45], [-8.89, -5.13, 20.06], [-2.22, -8.98, 20.06], [-6.66, -6.41, 22.39], [-2.22, -6.41, 22.39], [-8.92, -7.7, 24.74], [-6.66, -3.85, 24.71], [-2.28, -8.98, 26.37], [-8.88, -5.13, 26.35], [-6.7, -6.39, 28.0], [-2.23, -6.42, 27.95], [-4.49, -7.68, 30.08], [-4.48, -0.02, 6.94], [-6.66, -1.28, 8.98], [-6.67, -8.98, 8.94], [-4.42, -10.25, 10.54], [-8.91, -10.27, 10.58], [-4.44, 0.0, 12.17], [-4.44, -7.7, 12.17], [-6.66, -8.98, 14.5], [-6.66, -1.28, 14.5], [-8.89, -10.26, 16.83], [-4.44, -10.26, 16.83], [-4.44, -7.7, 18.45], [-4.44, 0.0, 18.45], [-6.66, -8.98, 20.06], [-6.66, -1.28, 20.06], [-4.44, -10.26, 22.39], [-8.89, -10.26, 22.39], [-6.65, -11.53, 24.74], [-4.49, -7.7, 24.75], [-6.68, -1.27, 26.3], [-6.72, -8.97, 26.39], [-4.52, -10.31, 28.09], [-8.98, -10.22, 27.87], [-5.28, -0.25, 30.1], [-2.25, -3.87, 6.94], [-4.44, -5.13, 8.98], [-2.23, -1.29, 8.94], [-8.87, -2.55, 10.54], [-4.47, -2.58, 10.58], [-2.22, -3.85, 12.17], [0.0, 0.0, 12.17], [-2.22, -1.28, 14.5], [-4.44, -5.13, 14.5], [-4.44, -2.57, 16.83], [-8.89, -2.57, 16.83], [0.0, 0.0, 18.45], [-2.22, -3.85, 18.45], [-2.22, -1.28, 20.06], [-4.44, -5.13, 20.06], [-8.89, -2.57, 22.39], [-4.44, -2.57, 22.39], [-2.25, -3.85, 24.75], [-2.25, -11.53, 24.72], [-4.48, -5.14, 26.37], [-2.22, -1.28, 26.38], [-8.83, -2.53, 27.87], [-4.43, -2.61, 28.03], [-1.9, -3.84, 29.98], [-9.36, -6.27, 50.59], [-5.88, -9.53, 49.93], [-7.75, -8.75, 49.95], [-8.36, -7.16, 49.56], [-6.73, -11.15, 49.28], [-8.51, -10.39, 48.85], [-10.63, -9.94, 49.0], [-5.43, -8.44, 48.33], [-2.11, -8.33, 48.25], [-9.36, -7.51, 48.03], [-7.78, -9.68, 47.05], [-6.19, -8.81, 46.84], [-4.32, -0.96, 46.72], [-10.23, -11.01, 46.17], [-8.65, -6.63, 46.09], [-5.38, -9.78, 45.65], [-8.86, -9.96, 45.63], [-9.33, -8.37, 45.21], [-3.85, -0.1, 44.91], [-8.03, -10.96, 44.48], [-3.07, -9.64, 44.16], [-5.03, -8.95, 43.73], [-6.96, -8.37, 43.43], [-2.25, -10.63, 42.99], [-5.7, -10.8, 43.01], [-7.64, -10.13, 42.6], [-9.75, -9.58, 42.45], [-5.99, -0.45, 41.94], [-10.09, -7.91, 41.78], [-8.5, -7.05, 41.54], [-6.89, -9.32, 40.7], [-5.3, -8.45, 40.45], [-2.0, -8.22, 40.29], [-9.35, -10.63, 39.79], [-2.57, -10.08, 39.63], [-4.51, -9.4, 39.22], [-7.95, -9.58, 39.25], [-8.43, -7.99, 38.81], [-1.48, -7.42, 38.5], [-7.14, -10.57, 38.07], [-2.18, -9.25, 37.76], [-5.62, -0.87, 37.33], [-6.05, -8.01, 37.05], [-10.23, -10.27, 36.62], [-4.82, -10.44, 36.58], [-6.74, -9.74, 36.18], [-8.86, -9.21, 36.03], [-5.12, -0.03, 35.51], [-9.2, -7.56, 35.38], [-2.42, -10.55, 35.18], [-6.01, -8.87, 34.25], [-5.86, -0.37, 34.0], [-9.93, -7.92, 33.86], [-8.43, -10.3, 33.21], [-10.57, -9.82, 33.38], [-4.95, -1.38, 32.92], [-7.01, -9.2, 32.73], [-7.58, -7.61, 32.31], [-9.47, -6.86, 32.2], [-5.99, -10.03, 31.66], [-5.66, -2.43, 50.59], [-2.18, -5.68, 49.93], [-4.05, -4.9, 49.95], [-4.65, -3.32, 49.56], [-3.02, -7.3, 49.28], [-4.81, -6.54, 48.85], [-6.93, -6.1, 49.0], [-1.73, -4.59, 48.33], [-7.3, -4.48, 48.25], [-5.66, -3.67, 48.03], [-4.07, -5.83, 47.05], [-2.49, -4.96, 46.84], [-2.84, -8.66, 46.72], [-6.53, -7.17, 46.17], [-4.95, -2.79, 46.09], [-1.68, -5.93, 45.65], [-5.16, -6.11, 45.63], [-5.62, -4.53, 45.21], [-2.37, -7.8, 44.91], [-4.33, -7.11, 44.48], [-8.25, -5.79, 44.16], [-1.33, -5.1, 43.73], [-3.26, -4.52, 43.43], [-7.44, -6.78, 42.99], [-1.99, -6.96, 43.01], [-3.94, -6.28, 42.6], [-6.05, -5.73, 42.45], [-4.51, -8.15, 41.94], [-6.39, -4.07, 41.78], [-4.8, -3.2, 41.54], [-3.19, -5.47, 40.7], [-1.6, -4.6, 40.45], [-7.18, -4.37, 40.29], [-5.64, -6.78, 39.79], [-7.75, -6.23, 39.63], [-9.7, -5.55, 39.22], [-4.25, -5.73, 39.25], [-4.73, -4.14, 38.81], [-6.66, -3.57, 38.5], [-3.43, -6.72, 38.07], [-7.36, -5.4, 37.76], [-4.14, -8.56, 37.33], [-2.35, -4.15, 37.06], [-6.53, -6.43, 36.62], [-10.0, -6.59, 36.58], [-3.03, -5.89, 36.19], [-5.16, -5.37, 36.05], [-3.63, -7.72, 35.52], [-5.5, -3.72, 35.4], [-7.61, -6.7, 35.19], [-2.3, -5.01, 34.26], [-4.38, -8.07, 34.02], [-6.23, -4.09, 33.88], [-4.76, -6.45, 33.24], [-6.89, -5.97, 33.4], [-3.48, -9.05, 32.92], [-3.32, -5.37, 32.78], [-3.87, -3.78, 32.32], [-5.77, -3.04, 32.25], [-2.35, -6.23, 31.68], [-4.18, -10.12, 50.59], [-7.37, -1.83, 49.93], [-0.34, -1.05, 49.95], [-3.17, -11.01, 49.56], [-8.21, -3.45, 49.28], [-1.11, -2.69, 48.85], [-3.23, -2.25, 49.0], [-6.91, -0.75, 48.33], [-3.59, -0.63, 48.25], [-4.18, -11.36, 48.03], [-0.37, -1.98, 47.05], [-7.67, -1.11, 46.84], [-8.02, -4.81, 46.72], [-2.83, -3.32, 46.17], [-3.47, -10.48, 46.09], [-6.86, -2.08, 45.65], [-1.45, -2.26, 45.63], [-1.92, -0.68, 45.21], [-7.55, -3.95, 44.91], [-0.62, -3.26, 44.48], [-4.55, -1.94, 44.16], [-6.51, -1.25, 43.73], [-8.44, -0.68, 43.43], [-3.73, -2.94, 42.99], [-7.18, -3.11, 43.01], [-9.12, -2.43, 42.6], [-2.34, -1.88, 42.45], [-9.69, -4.3, 41.94], [-2.69, -0.22, 41.78], [-3.32, -10.89, 41.54], [-8.37, -1.62, 40.7], [-6.78, -0.75, 40.45], [-3.48, -0.52, 40.29], [-1.94, -2.94, 39.79], [-4.05, -2.38, 39.63], [-5.99, -1.71, 39.22], [-0.55, -1.88, 39.25], [-1.03, -0.29, 38.81], [-5.18, -11.26, 38.5], [-8.62, -2.88, 38.07], [-3.66, -1.56, 37.76], [-9.32, -4.71, 37.33], [-7.53, -0.3, 37.04], [-2.83, -2.57, 36.63], [-6.3, -2.74, 36.58], [-8.22, -2.04, 36.17], [-1.46, -1.52, 36.03], [-8.83, -3.86, 35.51], [-4.02, -11.41, 35.38], [-3.91, -2.86, 35.2], [-7.49, -1.18, 34.22], [-9.56, -4.2, 34.0], [-2.53, -0.22, 33.86], [-1.04, -2.59, 33.2], [-3.17, -2.12, 33.42], [-8.68, -5.22, 32.93], [-8.48, -1.51, 32.67], [-2.4, -11.46, 32.31], [-4.26, -10.71, 32.21], [-7.46, -2.37, 31.63]], "largest_force_eV_per_A": 0.053}, "notes_on_the_results": {"warnings": ["RbLaSe₂'s bare levels, and so the dipole, are those of its partly filled plane, and may be far from a real surface's. So may the line-up, where the crystals hardly bond.", "In r²SCAN's narrower gaps the two crystals' bands overlap, so charge that passes between them may make the offsets too small.", "The joined cell has rearranged, moving an atom of Rb in RbLaSe₂ by 4.5 Å, and another search could end elsewhere.", "Alone, the slab of RbLaSe₂ has rearranged, moving an atom of Rb by 4.4 Å, much as in the joined cell. Its bare levels are that slab's, and the work is measured against it."]}, "run_times": ["structure search with the learned potential PET-MAD and D3 (252 atoms): 1,111 s on 16 vCPUs (AMD EPYC).", "r²SCAN+rVV10 potentials and edges of a bulk crystal in our DFT code, 2 runs (4 to 20 atoms): 5 to 7 s each on 16 vCPUs (AMD EPYC).", "HSE06 band edges of a bulk crystal in our DFT code, 2 runs (4 to 20 atoms): 10 s each on 16 vCPUs (AMD EPYC).", "r²SCAN+rVV10 relaxation of a slab in our DFT code, 3 runs (72 to 252 atoms): 234 to 2,290 s each on 16 vCPUs (Intel Xeon).", "r²SCAN+rVV10 single point of a slab in our DFT code, 3 runs (72 to 252 atoms): 193 to 1,023 s each on 16 vCPUs (Intel Xeon)."]}